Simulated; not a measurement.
{"series": "Adsorption of Si2H6 on metals with adsorbed O", "what_changes": "the metal, with its usual cover of O", "about": "These values are gathered from the members' own records, and the series may have further members that aren't given here. A pair of members is compared in the methods that have both. The methods disagree on it if two put it in opposite orders, each by more than any stated margin, and it's otherwise too close to tell if one is within that margin. Signs are counted likewise. A percentage is null where the mean size is within the margin. Agreement between methods doesn't show that they're right.", "quantities": [{"quantity": "adsorption energy, in eV", "methods_and_checks": ["Plane-wave PAW DFT, with one adsorbate in a periodic slab's cell. A learned potential proposed the poses, r²SCAN+rVV10 relaxed the best, and the other functionals took its lowest structure, which they relaxed again on metals and left as it was elsewhere, so another form may be lower in them. Each value is for the lowest structure found in which the adsorbate stays whole, counted from the clean slab and the free adsorbate, and is negative for binding. A member that reacted in every start, or in effect in its lowest structure, is missing. Reactions weren't searched for and no barrier was calculated, so a member with no remark on a lower product may be only metastable too. Members can also differ in their cell, as each one's coverage shows, and unlike surfaces in their slab's thickness and in how fully they're ended."], "members": [{"member": "Mo(110), with half a layer of O in threefold hollows (2×1)", "note": "0.9 per nm²; Si bonded to the surface's Mo at 2.56 Å, with 1 Si–Si bond much stretched; its class is unchecked against measurements; its own record has a doubt", "r²SCAN+rVV10": -1.86, "rev-vdW-DF2": -1.64, "RPBE": -0.48}, {"member": "W(110), with half a layer of O in threefold hollows (2×1)", "note": "0.9 per nm²; H bonded to the surface's W at 1.92 Å; the search also met a lower product of a reaction, at -2.29 eV in r²SCAN+rVV10; its class is unchecked against measurements", "r²SCAN+rVV10": -0.59, "rev-vdW-DF2": -0.51, "vdW-DF2": -0.36, "RPBE": -0.02}], "agreement": {"margin": 0.05, "all methods": {"on_each_member's_sign": {"agree": 1, "disagree": 0, "too_close_to_tell": 1}, "on_each_pair's_order": {"agree": 1, "disagree": 0}}, "rev-vdW-DF2 against r²SCAN+rVV10": {"on_each_member's_sign": {"agree": 2, "disagree": 0}, "on_each_pair's_order": {"agree": 1, "disagree": 0}, "mean_difference": 0.15, "mean_absolute_difference_as_percent_of_the_mean_size": 12.2, "mean_absolute_difference_in_changes_between_members_as_percent_of_their_mean_size": 11.0}, "RPBE against r²SCAN+rVV10": {"on_each_member's_sign": {"agree": 1, "disagree": 0, "too_close_to_tell": 1}, "on_each_pair's_order": {"agree": 1, "disagree": 0}, "mean_difference": 0.975, "mean_absolute_difference_as_percent_of_the_mean_size": 79.6, "mean_absolute_difference_in_changes_between_members_as_percent_of_their_mean_size": 63.8}}}]}